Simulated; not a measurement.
{"formula": "Ti2O(AsO4)2·H2O", "space_group": "C2", "property": "band gap", "method": {"name": "HSE06, without phonons or spin–orbit coupling, but for the values that name the coupling", "program": "dft"}, "notes": ["HSE06's band edges were sought on its k-mesh, at points where the ground state's bands lie at or near their edges, and where its own levels pointed to a narrower gap. So a place that symmetry doesn't fix is usually taken from those bands, and is only rough.", "Coordinates of k are in the reciprocal axes of the conventional cell."], "structure": {"cell": {"a": 7.695, "b": 7.154, "c": 7.534, "beta": 117.76}, "sites": [["Ti", "4c", 0.2207, 0, 0.218], ["H", "4c", 0.054, 0.2837, 0.438], ["As", "2a", 0, 0.6031, 0], ["As", "2b", 0, 0.8741, 0.5], ["O", "2a", 0, 0.0657, 0], ["O", "2b", 0, 0.3709, 0.5], ["O", "4c", 0.1107, 0.4646, 0.9037], ["O", "4c", 0.1155, 0.0166, 0.4113], ["O", "4c", 0.1663, 0.736, 0.1873], ["O", "4c", 0.1685, 0.7421, 0.6842]], "relaxed_in": "r²SCAN", "starting_structure": "a guess, made by putting other elements into another crystal's structure, and relaxing or resizing it with learned potentials"}, "values": {"band_gap_eV": 4.95, "gap_type": "indirect", "valence_top_at": "zone-boundary point k = (0.5, 0.5, −0.5)", "conduction_bottom_at": "near k = (0.73, 0, −0.09)", "least_direct_gap_eV": 5.05, "least_direct_gap_at": "zone-boundary point k = (0.5, 0.5, −0.5)", "band_gap_with_spin_orbit_eV": 4.94}, "ground_state": {"method": "r²SCAN", "program": "dft", "energy_above_hull_meV_per_atom": 0, "band_gap_eV": 3.65, "magnetic_order": "none"}, "notes_on_the_results": {"notes": ["The gap with spin–orbit coupling is HSE06's, less the 0.01 eV that the coupling takes from the gap in r²SCAN on this structure.", "The remaining notes are on the crystal's structure and ground state.", "The crystal's relaxation began in space group P2_1 with 32 atoms in the primitive cell, and ended within 0.03 Å of the higher symmetry of space group C2."], "on_the_method": {"known_error": "In our tests on 35 oxides of early transition metals to which it gave over 4 eV, HSE06's gap was always wider than the measured one, mostly an edge of absorption, by 1.0 eV on average."}}, "run_times": {"this_property": ["HSE06 single point with band energies (16 atoms, 45 k-points, bands at 6 k-points): 45 s on 16 vCPUs (Intel Xeon).", "r²SCAN+SOC single point with band energies (16 atoms, 63 k-points, with a search for the band edges over many further k-points): 38 s on 16 vCPUs (Intel Xeon).", "Together these used 22 vCPU-minutes.", "Of these, the runs added for a study of the band edges with spin–orbit coupling (methods run: r²SCAN+SOC) used 10 vCPU-minutes.", "A calculation may also rest on runs that weren't added for it."]}}